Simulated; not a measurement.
{"property": "cleavage", "host": "BN", "host_structure": "layered hexagonal", "plane": "(1 0 -1 0)", "series": ["The cleavage of layered hexagonal BN", "The cleavage of layered hexagonal crystals on (1 0 -1 0)"], "definition": "The work of separation is the energy to part the crystal at a cut, per unit area, and so is the sum of the two new faces' energies. The rigid one moves the two sides apart with no atom relaxed, and the traction is its slope with the opening. The cut is the one with the lowest relaxed work that was found in the plane's own cell, and the lowest work also counts any wider cell that was searched. Griffith's toughness is the stress intensity at which a sharp mode-I crack on this plane releases the lowest work, by anisotropic elasticity in plane strain. It is given as a range over the directions of the crack's front. It leaves out lattice trapping and plastic flow, so a ductile metal's real toughness is far higher. The z axis is the plane's normal, so a slab's upper face is (1 0 -1 0).", "method": "r²SCAN+rVV10 in VASP 6.6.1 (a patched build), on 32 atoms that are 17.3 Å thick, in a cell of 2.50 × 6.53 Å, with about 12.5 Å of vacuum once they're apart. The learned potential PET-MAD ranked 8 cuts of the plane's own cell, and searched the lowest for other forms, in 46 relaxations from shakes and bursts of heat. It searched 3 doubled cells likewise, for reconstructions and stepped cuts, in 3020 more. r²SCAN+rVV10 then relaxed the starts that are listed, and every value and structure here is DFT's. No atom was added or removed, and a reconstruction of a longer period would be missed. Forms in which N or O pairs as in a molecule were left out, where there was any other. Proposed forms in which a layer peels off were left out, since in a metastable crystal they begin another phase. So were clean faces on which the search's heat or hard shakes had put an atom on another element's site, or sunk one metal below another, which takes diffusion. The slab's middle, with 8 of its atoms, was held as in the crystal. The rest was relaxed on 32 k-points, and the energy is on 80 k-points, with Gaussian smearing of 0.1 eV and, where its faces differ, a dipole correction. A relaxation had that only if the slab has a gap and its two vacuum levels differ by over 1 eV. The closed cell has the same points in the plane, and its cut was opened by lengthening its third vector, with fewer points along that as it opens. All values are from plane waves to 600 eV and the PAW datasets B_GW and N_GW_new. Stresses were corrected for the basis's Pulay stress. Moments, parallel on each face, were tried on the atoms that lose bonds, in the rigid cut and in any low slab with a gap under 0.6 eV. A magnetic state is given if it's over 4 meV lower, so where moments are just setting in, a traction can be too high by a few per cent of the peak. rev-vdW-DF2 and optB88-vdW repeated the key energies, and the traction at r²SCAN+rVV10's peak, as single points on its structures, strained to their own lattices. The other functionals had the starting moments of r²SCAN+rVV10's magnetic states, and tried no others. Bader's charges are from critic2. Neighbours are listed out to 1.76 Å, or to 1.22 times the nearest one's distance if that is more, and gaps are those on the k-mesh. There is no spin–orbit coupling, zero-point motion or temperature.", "known_errors": "On the cases calculated so far, the main method missed its check against published measurements, most of them taken from abstracts or at second hand: Griffith's toughness was off by 31% (0.18 MPa√m) at the median of 37 measured planes of brittle crystals, and too low in 25, and the order was right in 92% of the pairs whose measurements differ by over 30%. The plane of lowest toughness was one that is seen to cleave most readily in 36 of 47 crystals. In a sample of planes, a finer k-mesh or a thicker slab moved the work by under 1%, but by 3% where a face reconstructs deeply. Single points in a second code, our DFT code, on the same structures gave most works within 2%, and all within about 4%. With dispersion a slab still attracts its images: twice the vacuum raised such functionals' works by up to 0.013 J/m², which is 3% of a layered crystal's. A harder search of the wider cells was then added wherever a wider form competes, except in metallic elements, but such a plane may have a still lower one. The traction is that of the cut of the lowest rigid work, and on the learned potential another cut's peak is over 10% lower in 4% of planes. ", "doubts": ["Some of these results are doubtful; see the notes after them."], "rigid_work_of_separation_J_per_m2": {"r2SCAN+rVV10": 12.53, "rev-vdW-DF2": 12.07, "optB88-vdW": 11.93}, "relaxed_work_of_separation_J_per_m2": {"r2SCAN+rVV10": 4.13, "rev-vdW-DF2": 3.94, "optB88-vdW": 4.04}, "relaxed_work_of_separation_in_a_wider_cell_J_per_m2": {"r2SCAN+rVV10": 3.65, "rev-vdW-DF2": 3.44, "optB88-vdW": 3.58}, "agreement_on_the_lowest_work": "The methods span 0.21 J/m², or 6% of their mean size.", "peak_traction_GPa": {"r2SCAN+rVV10": 97.0, "rev-vdW-DF2": 91.5, "optB88-vdW": 90.3}, "agreement_on_the_traction": "The methods span 6.7 GPa, or 7% of their mean size.", "opening_at_the_peak_r2SCAN+rVV10_ang": 0.45, "Griffith_toughness_r2SCAN+rVV10_MPa_sqrt_m": [0.73, 1.8], "stiffness_along_the_normal_r2SCAN+rVV10_GPa": 926, "cut": {"bonds_broken_in_the_cell": "2 B–N of 1.44 Å", "outermost_atoms": "1 B + 1 N on both faces", "gap_between_its_atomic_planes_ang": 1.44, "bonds_broken_per_nm2": 12.3, "rigid_work_per_broken_bond_r2SCAN+rVV10_eV": 6.38}, "perfect_crystal_r2SCAN+rVV10": {"space_group": "P6_3/mmc (194)", "conventional_cell_to_which_the_indices_refer": {"a_ang": 2.499, "c_ang": 6.526, "gamma": 120.0}, "gap_eV": 4.77, "atoms": [{"element": "B", "neighbours_ang": "3 N at 1.443", "bader_charge_e": 2.28}, {"element": "N", "neighbours_ang": "3 B at 1.443", "bader_charge_e": -2.28}]}, "rigid_opening_r2SCAN+rVV10": {"columns": ["opening_ang", "energy_J_per_m2", "traction_GPa", "gap_eV", "largest_moment_muB"], "rows": ["0 | 0.0 | 0.0 | 4.77 | –", "0.15 | 0.57 | 66.6 | 4.55 | –", "0.3 | 1.791 | 91.7 | 4.05 | –", "0.45 | 3.222 | 97.0 | 3.6 | –", "0.6 | 4.654 | 93.0 | 3.27 | –", "0.8 | 6.41 | 82.0 | 2.91 | –", "1.05 | 8.26 | 66.0 | 2.15 | –", "1.4 | 10.126 | 38.8 | 0.72 | 0.32", "1.9 | 11.426 | 16.9 | 0.33 | 0.48", "2.6 | 12.175 | 5.28 | 0.0 | 0.54", "3.6 | 12.435 | 0.97 | 0.0 | 0.54", "apart | 12.527 | – | 0.0 | 0.55"]}, "starts_on_the_coarser_mesh_r2SCAN+rVV10": [{"start": "the rigid cut", "work_J_per_m2": 12.88}, {"start": "the potential's lowest", "work_J_per_m2": 4.13, "ended": "as the one given"}, {"start": "a shake of the best", "work_J_per_m2": 4.13}, {"start": "the potential's lowest", "cells": 2, "work_J_per_m2": 4.13}, {"start": "the potential's lowest", "cells": 2, "work_J_per_m2": 3.65, "ended": "as the one given"}, {"start": "a shake of the best", "cells": 2, "work_J_per_m2": 3.65}], "relaxed_slab_r2SCAN+rVV10": {"slab_gap_eV": 4.71, "ionisation_energy_of_the_highest_filled_level_which_may_be_a_surface_state_eV": 6.66, "outermost_atoms_of_either_face": [{"element": "N", "depth_ang": 0.0, "moved_outwards_ang": -0.29, "moved_sideways_ang": 0.9, "neighbours_ang": "3 B at 1.449", "bader_charge_e": -2.27}, {"element": "B", "depth_ang": 0.17, "moved_outwards_ang": -0.46, "moved_sideways_ang": 0.92, "neighbours_ang": "3 N at 1.452", "bader_charge_e": 2.27}, {"element": "N", "depth_ang": 0.48, "moved_outwards_ang": -0.05, "moved_sideways_ang": 0.25, "neighbours_ang": "3 B at 1.452", "bader_charge_e": -2.28}, {"element": "B", "depth_ang": 0.56, "moved_outwards_ang": -0.13, "moved_sideways_ang": 0.42, "neighbours_ang": "3 N at 1.449", "bader_charge_e": 2.28}, {"element": "N", "depth_ang": 1.87, "moved_outwards_ang": 0.0, "moved_sideways_ang": 0.18, "neighbours_ang": "3 B at 1.446", "bader_charge_e": -2.28}], "structure": {"cell_ang": [[2.499, 0.0, 0.0], [0.0, 6.526, 0.0], [0.0, 0.0, 28.4]], "atoms_ang": ["B 0.000 -0.708 6.706", "N 0.000 -5.795 6.539", "B 1.250 -5.316 7.097", "N 1.250 -1.382 7.020", "B 1.250 -1.770 8.415", "N 1.250 -4.715 8.412", "B 2.499 -4.691 9.139", "N 2.499 -1.837 9.142", "B 2.499 -1.749 10.581", "N 2.499 -4.757 10.581", "B 3.749 -4.810 11.302", "N 3.749 -1.687 11.301", "B 3.749 -1.633 12.743", "N 3.749 -4.896 12.743", "B 4.998 -4.896 13.464", "N 4.998 -1.633 13.464", "B 4.998 -1.633 14.907", "N 4.998 -4.896 14.907", "B 6.248 -4.896 15.628", "N 6.248 -1.633 15.628", "B 6.248 -1.719 17.069", "N 6.248 -4.841 17.070", "B 7.497 -4.779 17.790", "N 7.497 -1.772 17.790", "B 7.497 -1.837 19.232", "N 7.497 -4.691 19.229", "B 8.747 -4.759 19.956", "N 8.747 -1.814 19.959", "B 8.747 -1.212 21.275", "N 8.747 -5.147 21.352", "B 9.997 -5.820 21.665", "N 9.997 -0.733 21.833"]}}, "slab_in_the_wider_cell_r2SCAN+rVV10": {"cell": "2.50 × 13.05 Å", "sort": "a reconstruction of the same cut", "slab_gap_eV": 4.21, "ionisation_energy_of_the_highest_filled_level_which_may_be_a_surface_state_eV": 6.32, "outermost_atoms_of_either_face": [{"element": "N", "depth_ang": 0.0, "neighbours_ang": "2 B at 1.453, 1 B at 1.467", "bader_charge_e": -2.26}, {"element": "B", "depth_ang": 0.04, "neighbours_ang": "2 N at 1.451, 1 N at 1.467", "bader_charge_e": 2.27}, {"element": "N", "depth_ang": 0.12, "neighbours_ang": "3 B at 1.453", "bader_charge_e": -2.26}, {"element": "B", "depth_ang": 0.17, "neighbours_ang": "3 N at 1.454", "bader_charge_e": 2.26}, {"element": "N", "depth_ang": 0.72, "neighbours_ang": "3 B at 1.454", "bader_charge_e": -2.26}], "structure": {"cell_ang": [[2.499, 0.0, 0.0], [0.0, 13.052, 0.0], [0.0, 0.0, 28.4]], "atoms_ang": ["B 0.000 -3.782 6.815", "N 0.000 -5.061 6.119", "B 1.249 -5.793 6.033", "N 1.249 -3.186 7.262", "B 1.249 -2.351 8.459", "N 1.249 -5.771 8.773", "B 2.499 -5.298 9.321", "N 2.499 -2.011 9.114", "B 2.499 -1.736 10.545", "N 2.499 -4.699 10.617", "B 3.749 -4.727 11.329", "N 3.749 -1.659 11.282", "B 3.749 -1.632 12.742", "N 3.749 -4.895 12.742", "B 4.998 -4.895 13.464", "N 4.998 -1.632 13.464", "B 4.998 -1.632 14.907", "N 4.998 -4.895 14.907", "B 6.248 -4.895 15.628", "N 6.248 -1.632 15.628", "B 6.248 -1.800 17.042", "N 6.248 -4.867 17.088", "B 7.497 -4.790 17.825", "N 7.497 -1.828 17.753", "B 7.497 -1.228 19.049", "N 7.497 -4.515 19.256", "B 8.747 -4.175 19.911", "N 8.747 -0.755 19.597", "B 8.747 -0.733 22.337", "N 8.747 -3.340 21.108", "B 9.996 -2.745 21.555", "N 9.996 -1.465 22.252", "B 0.000 5.071 6.166", "N 0.000 3.722 6.717", "B 1.249 3.212 7.252", "N 1.249 5.792 5.996", "B 1.249 5.852 8.908", "N 1.249 2.351 8.430", "B 2.499 2.119 9.125", "N 2.499 5.189 9.215", "B 2.499 4.833 10.607", "N 2.499 1.771 10.548", "B 3.749 1.707 11.281", "N 3.749 4.786 11.319", "B 3.749 4.894 12.742", "N 3.749 1.631 12.742", "B 4.998 1.631 13.464", "N 4.998 4.894 13.464", "B 4.998 4.894 14.907", "N 4.998 1.631 14.907", "B 6.248 1.631 15.628", "N 6.248 4.894 15.628", "B 6.248 4.819 17.090", "N 6.248 1.739 17.051", "B 7.497 1.693 17.763", "N 7.497 4.755 17.822", "B 7.497 4.406 19.246", "N 7.497 1.337 19.156", "B 8.747 0.674 19.463", "N 8.747 4.175 19.940", "B 8.747 3.314 21.118", "N 8.747 0.733 22.374", "B 9.996 1.454 22.205", "N 9.996 2.804 21.653"]}}, "notes_on_the_results": {"doubts": ["Even in the plane's own cell, the clean faces are a reconstruction that the search found, and which may need heat to form. Relaxed as they were cut, their work without spin is 8.75 J/m², or 212%, higher.", "The wider slab's relaxation reaches its held middle, whose bonds changed by up to 1.4% and whose forces reach 0.9 eV/Å. So a thicker slab may give a lower work.", "Atoms over 2 Å below the wider slab's faces moved by up to 1.1 Å, which in a metastable crystal may begin another phase. Part of the gain would then be the crystal's, and grow with the slab's thickness."]}, "run_times": ["r²SCAN+rVV10 relaxation of the crystal, in VASP (4 atoms): 187 s on 16 vCPUs (AMD EPYC).", "a search of cuts and their faces on the learned potential PET-MAD (32 atoms): 151 s on 16 vCPUs (Intel Xeon).", "r²SCAN+rVV10 relaxation of a slab, in VASP, 2 runs (32 atoms): 961 to 1,382 s each on 16 vCPUs (AMD EPYC).", "r²SCAN+rVV10 relaxation of a slab, from a shake, in VASP (32 atoms): 2,274 s on 16 vCPUs (AMD EPYC).", "r²SCAN+rVV10 single point of the closed cell, in VASP (32 atoms): 510 s on 16 vCPUs (AMD EPYC).", "r²SCAN+rVV10 single point of a slab, in VASP, 2 runs (32 atoms): 508 to 1,762 s each on 16 vCPUs (AMD EPYC).", "r²SCAN+rVV10 single point of a partly opened cut, in VASP, 10 runs (32 atoms): 466 to 3,784 s each on 16 vCPUs (AMD EPYC, Intel Xeon).", "rev-vdW-DF2 relaxation of the crystal, in VASP (4 atoms): 55 s on 16 vCPUs (Intel Xeon).", "rev-vdW-DF2 single point of the closed cell, in VASP (32 atoms): 193 s on 16 vCPUs (AMD EPYC).", "rev-vdW-DF2 single point of a slab, in VASP, 3 runs (32 atoms): 381 to 1,000 s each on 16 vCPUs (AMD EPYC, Intel Xeon).", "rev-vdW-DF2 single point of a partly opened cut, in VASP (32 atoms): 259 s on 16 vCPUs (Intel Xeon).", "optB88-vdW relaxation of the crystal, in VASP (4 atoms): 56 s on 16 vCPUs (AMD EPYC).", "optB88-vdW single point of the closed cell, in VASP (32 atoms): 210 s on 16 vCPUs (AMD EPYC).", "optB88-vdW single point of a slab, in VASP, 3 runs (32 atoms): 587 to 1,192 s each on 16 vCPUs (AMD EPYC, Intel Xeon).", "optB88-vdW single point of a partly opened cut, in VASP (32 atoms): 234 s on 16 vCPUs (AMD EPYC).", "a search of faces in a wider cell on the learned potential PET-MAD, 6 runs (64 atoms): 1,900 to 4,545 s each on 16 vCPUs (AMD EPYC, Intel Xeon).", "r²SCAN+rVV10 relaxation of a slab, in VASP, 3 runs (64 atoms): 524 to 4,590 s each on 32 vCPUs (AMD EPYC, Intel Xeon).", "r²SCAN+rVV10 relaxation of a slab, from a shake, in VASP (64 atoms): 3,848 s on 32 vCPUs (AMD EPYC).", "r²SCAN+rVV10 single point of a slab, in VASP, 2 runs (64 atoms): 690 to 1,218 s each on 32 vCPUs (AMD EPYC).", "rev-vdW-DF2 single point of a slab, in VASP, 2 runs (64 atoms): 759 to 839 s each on 32 vCPUs (AMD EPYC).", "optB88-vdW single point of a slab, in VASP, 2 runs (64 atoms): 959 to 1,445 s each on 32 vCPUs (AMD EPYC).", "r²SCAN+rVV10 phonons and stiffness of the unstrained crystal, in VASP (32 atoms): 590 s on 32 vCPUs (AMD EPYC)."]}